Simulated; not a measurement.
{"material": "P6/mmm YSi₂(10-10) on I4/mmm Cs₂HgO₂(001)", "family": "metals on semiconductors and insulators", "design": {"substrate": "Cs2HgO2", "film": "YSi2 P6/mmm", "fit": 1}, "method": "One abrupt interface between two stoichiometric slabs in vacuum, at 0 K, with the film strained to the substrate. Indices are on the axes of each space group's standard setting. Each crystal was relaxed beforehand in r²SCAN+rVV10 in VASP. The learned potential PET-MAD ranked its faces and endings, and with D3 chose the arrangement, and but for magnetic metals and some other magnets set the film's thinning and inner displacements and each slab's far face, which DFT holds as they are. r²SCAN+rVV10 in our DFT code (PAW, 480 eV, dipole correction) relaxed up to 6 Å on each side of the interface, and the same atoms of each slab alone, for up to three pairs of endings. The values are those of the pair with the highest work of separation less the cost of its two cuts, which is the potential's less what the bare slabs gain in DFT. Band edges are those of the unstrained bulk crystals in HSE06, plus any spin–orbit shift from r²SCAN in VASP, lined up by the atoms' potentials in each slab's middle, and followed to the interface along any field there.", "check_against_measurements": {"summary": "The barriers were compared with published measurements on 249 pairs, whatever face was measured and with a pair's two barriers related by its measured gap, and were 0.45 eV off for electrons and 0.53 for holes (root mean square), with the largest misses on wide gaps. Their differences between two substrates under one metal beat predicting none, though for electrons only narrowly without the gaps of over 5 eV, but those between two metals on one substrate didn't: they were 0.44 eV off against 0.38, though 70% of those measured at 0.2 eV or more had the right sign. The works were compared with those of 62 pairs, mostly from liquid drops on ceramics or glass and then raised by 28% (the median by which the solid metals' calculated surface energies exceed their liquids' measured surface tensions), and were 0.76 J/m² too high on average, most of all on nitrides, SiC and diamond, and their differences were worse than predicting none (1.04 against 0.54 J/m²). The dipole is unchecked. Where two metals' barriers were calculated to differ by 0.65 eV or more, the measured difference was typically a third of that, so a ranking of metals is the calculation's, and may not hold in real contacts. The 25 electron barriers that were calculated at 0.6 eV or less, with 1.5 eV or more for holes, were 0.5 eV too low on average. About a fifth of the library was added after this comparison: most of its magnets, ordered alloys and semimetals, every crystal of over 24 atoms, and those with Pr, Nd or a noble gas. Eleven electron barriers with those metals, seven of them Cr's, were then 0.77 eV off, or 0.43 without Cr on BN, which was 2.2 eV too low. Three more were stopped unfinished.", "properties": {"electron barrier": {"bar": "missed, with an error in a change of substrate of 0.63 eV, against a bar of 0.40 and 1.31 for predicting no change", "least_change_taken_as_resolved": "0.65 eV"}, "hole barrier": {"bar": "missed, with an error in a change of substrate of 0.80 eV, against a bar of 0.40 and 1.71 for predicting no change", "least_change_taken_as_resolved": "0.8 eV"}}, "failed": {"a barrier's change between two metals on one substrate": "an error of 0.44 eV, against a bar of 0.40 and 0.38 for predicting no change", "work of separation": "an error in a change of 1.04 J/m², against a bar of 0.45 and 0.54 for predicting no change"}}, "known_limit": "Against measurements of liquid metals on crystals with a gap, this method's works of separation did worse than predicting no change. They are those of ideal, clean faces, and can be many times the measured ones, above all on diamond, SiC and nitrides. Our DFT code often warns that a k-mesh, which is shifted off Γ, lacks the crystal's symmetry. For 107 bulk crystals with that warning, the HSE06 gaps were within 0.1 eV of VASP's. Its effect on the slabs is untested.", "warnings": ["Nothing tests how far the two crystals would react in time, or whether this interface could be grown. Other faces, endings or oxygen contents can give very different values."], "substrate": {"formula": "Cs2HgO2", "space_group": "I4/mmm", "lattice_lengths_A": [4.358, 4.358, 14.579], "face": "(001)", "cells_in_the_ending": 1, "outer_planes_before_relaxing": "Cs, O at 0.4 Å, Hg at 2.4 Å", "on_the_relaxed_bare_face": "each element's outermost atom lies at a depth of 0.0 Å for Cs, 0.5 Å for O and 2.4 Å for Hg", "hse06_gap_eV": 3.41, "r2scan_rvv10_gap_without_spin_orbit_coupling_eV": 2.44, "spin_orbit_coupling_included": true, "bare_ionisation_energy_eV": 3.5, "bare_electron_affinity_eV": 0.09}, "film": {"formula": "YSi2", "space_group": "P6/mmm", "lattice_lengths_A": [4.067, 4.067, 3.975], "face": "(10-10)", "cells_in_the_ending": 1, "outer_planes_before_relaxing": "Si, Y at 1.2 Å, Si at 2.3 Å", "on_the_relaxed_bare_face": "each element's outermost atom lies at a depth of 0.0 Å for Si and 1.1 Å for Y", "note": "The lattice lengths are the unstrained crystal's, and the bare levels the strained film's.", "bare_work_function_eV": 4.52}, "fit": "5 cells of YSi₂(10-10) on 4 of Cs₂HgO₂(001), with [2-423] along [010], in 76.0 Å² and 120 atoms; the film is strained by −1.9% and −4.2% in the plane and +4.3% along its normal", "values": {"electron_barrier_eV": 2.64, "hole_barrier_eV": 0.77, "work_of_separation_J_per_m2": 0.26, "shortest_distance_across_A": 3.62, "interface_dipole_eV": 1.79}, "standard_errors": {}, "definitions": {"electron_barrier_eV": "The substrate's conduction edge less the Fermi level.", "hole_barrier_eV": "The Fermi level less the substrate's valence edge.", "work_of_separation_J_per_m2": "The energy to part the interface into two relaxed slabs, with the film still strained.", "shortest_distance_across_A": "The shortest distance between an atom of the substrate and one of the film.", "interface_dipole_eV": "How far joining raises the film's levels against the substrate's, from where a common vacuum level puts them."}, "search": ["the learned potential PET-MAD, with D3's dispersion, relaxed 32 placings, and has a work of separation of 0.28 J/m² for this one", "Cs₂HgO₂ ends, before relaxing and in one cell of its face, in Cs, O at 0.4 Å, Hg at 2.4 Å", "YSi₂ ends, before relaxing and in one cell of its face, in Si, Y at 1.2 Å, Si at 2.3 Å"], "other_endings": [], "bonding": "shortest distance across 3.62 Å (Si–Cs, the film's atom first); contacts within 1.17 times their covalent radii and 0.7 Å of both atoms' shortest: Si–Cs 6.6 per nm² at 3.62–3.96 Å, Y–Cs 1.3 per nm² at 4.49 Å", "structure": {"cell_A": [[8.715, 0.0, 0.0], [0.0, 8.715, 0.0], [0.0, 0.0, 50.4]], "symbols": "Cs O Hg O Cs Cs O Hg O Cs Cs O Hg O Cs Cs O Hg O Cs Cs O Hg O Cs Cs O Hg O Cs Cs O Hg O Cs Cs O Hg O Cs Cs O Hg O Cs Cs O Hg O Cs Cs O Hg O Cs Cs O Hg O Cs Si Y Si Si Y Si Si Y Si Si Y Si Si Y Si Si Y Si Si Y Si Si Y Si Si Y Si Si Y Si Si Y Si Si Y Si Si Y Si Si Y Si Si Y Si Si Y Si Si Y Si Si Y Si Si Y Si Si Y Si", "substrate_atoms": 60, "positions_from_the_learned_potential_A": [[2.18, 2.18, 7.12], [4.37, 4.37, 7.68], [0.0, 0.0, 9.65], [0.0, 0.0, 11.61], [2.18, 2.18, 12.03], [0.0, 0.0, 14.52], [2.18, 2.18, 14.94], [2.18, 2.18, 16.92], [2.18, 2.18, 18.9], [4.36, 4.36, 19.32], [2.18, 2.18, 21.81], [4.36, 4.37, 22.2], [0.01, 8.7, 24.17], [0.01, 8.7, 26.11], [2.17, 2.16, 26.76], [2.18, 6.54, 7.12], [4.37, 0.01, 7.68], [0.0, 4.36, 9.65], [0.0, 4.36, 11.61], [2.18, 6.54, 12.03], [0.0, 4.36, 14.52], [2.18, 6.54, 14.94], [2.18, 6.54, 16.92], [2.18, 6.54, 18.9], [4.36, 8.72, 19.32], [2.18, 6.54, 21.81], [4.36, 0.01, 22.2], [0.01, 4.37, 24.17], [0.01, 4.37, 26.11], [2.18, 6.52, 26.9], [6.54, 2.18, 7.12], [0.01, 4.37, 7.68], [4.36, 0.0, 9.65], [4.36, 0.0, 11.61], [6.54, 2.18, 12.03], [4.36, 0.0, 14.52], [6.54, 2.18, 14.94], [6.54, 2.18, 16.92], [6.54, 2.18, 18.9], [8.72, 4.36, 19.32], [6.54, 2.18, 21.81], [0.01, 4.36, 22.2], [4.34, 8.7, 24.17], [4.34, 8.68, 26.11], [6.53, 2.17, 26.66], [6.54, 6.54, 7.12], [0.01, 0.01, 7.68], [4.36, 4.36, 9.65], [4.36, 4.36, 11.61], [6.54, 6.54, 12.03], [4.36, 4.36, 14.52], [6.54, 6.54, 14.94], [6.54, 6.54, 16.92], [6.54, 6.54, 18.9], [8.72, 8.72, 19.32], [6.54, 6.54, 21.81], [0.01, 8.71, 22.19], [4.34, 4.37, 24.17], [4.33, 4.36, 26.11], [6.54, 6.53, 26.77], [1.31, 8.26, 43.28], [3.93, 7.39, 42.16], [4.8, 1.29, 40.98], [3.05, 0.42, 39.7], [5.67, 8.26, 38.48], [3.05, 0.42, 37.36], [1.31, 8.27, 36.07], [3.92, 7.39, 34.96], [4.79, 1.29, 33.74], [3.05, 0.42, 32.45], [5.67, 8.26, 31.28], [3.06, 0.41, 30.15], [6.54, 6.52, 43.28], [0.44, 5.65, 42.16], [1.31, 8.27, 40.98], [8.28, 7.39, 39.7], [2.18, 6.52, 38.48], [8.28, 7.39, 37.36], [6.54, 6.52, 36.07], [0.44, 5.65, 34.96], [1.31, 8.27, 33.74], [8.28, 7.4, 32.45], [2.18, 6.52, 31.31], [8.3, 7.41, 30.16], [3.05, 4.77, 43.28], [5.67, 3.9, 42.16], [6.54, 6.52, 40.98], [4.8, 5.65, 39.7], [7.41, 4.78, 38.48], [4.8, 5.65, 37.36], [3.05, 4.78, 36.07], [5.67, 3.91, 34.96], [6.54, 6.52, 33.74], [4.8, 5.65, 32.45], [7.41, 4.78, 31.28], [4.78, 5.64, 30.16], [8.28, 3.03, 43.28], [2.18, 2.16, 42.16], [3.05, 4.78, 40.98], [1.31, 3.91, 39.7], [3.93, 3.03, 38.48], [1.31, 3.9, 37.36], [8.28, 3.04, 36.07], [2.18, 2.17, 34.96], [3.06, 4.78, 33.74], [1.31, 3.91, 32.45], [3.92, 3.03, 31.28], [1.3, 3.92, 30.15], [4.8, 1.29, 43.28], [7.41, 0.42, 42.16], [8.28, 3.04, 40.98], [6.54, 2.16, 39.7], [0.44, 1.29, 38.48], [6.54, 2.16, 37.36], [4.8, 1.29, 36.07], [7.41, 0.42, 34.96], [8.29, 3.04, 33.74], [6.54, 2.17, 32.49], [0.44, 1.3, 31.28], [6.54, 2.16, 30.21]], "relaxed_positions_A": [[2.18, 2.18, 7.12], [4.37, 4.37, 7.68], [0.0, 0.0, 9.65], [0.0, 0.0, 11.61], [2.18, 2.18, 12.03], [0.0, 0.0, 14.52], [2.18, 2.18, 14.94], [2.18, 2.18, 16.92], [2.18, 2.18, 18.9], [4.36, 4.36, 19.32], [2.18, 2.18, 21.81], [4.36, 4.36, 22.2], [0.01, 8.7, 24.17], [0.01, 8.7, 26.12], [2.17, 2.17, 26.72], [2.18, 6.54, 7.12], [4.37, 0.01, 7.68], [0.0, 4.36, 9.65], [0.0, 4.36, 11.61], [2.18, 6.54, 12.03], [0.0, 4.36, 14.52], [2.18, 6.54, 14.94], [2.18, 6.54, 16.92], [2.18, 6.54, 18.9], [4.36, 8.72, 19.32], [2.18, 6.54, 21.81], [4.36, -0.0, 22.2], [0.01, 4.37, 24.17], [0.01, 4.37, 26.12], [2.18, 6.53, 26.85], [6.54, 2.18, 7.12], [0.01, 4.37, 7.68], [4.36, 0.0, 9.65], [4.36, 0.0, 11.61], [6.54, 2.18, 12.03], [4.36, 0.0, 14.52], [6.54, 2.18, 14.94], [6.54, 2.18, 16.92], [6.54, 2.18, 18.9], [8.72, 4.36, 19.32], [6.54, 2.18, 21.81], [0.0, 4.36, 22.2], [4.34, 8.7, 24.17], [4.34, 8.69, 26.12], [6.53, 2.17, 26.59], [6.54, 6.54, 7.12], [0.01, 0.01, 7.68], [4.36, 4.36, 9.65], [4.36, 4.36, 11.61], [6.54, 6.54, 12.03], [4.36, 4.36, 14.52], [6.54, 6.54, 14.94], [6.54, 6.54, 16.92], [6.54, 6.54, 18.9], [8.72, 8.72, 19.32], [6.54, 6.54, 21.81], [0.0, 8.71, 22.2], [4.34, 4.37, 24.17], [4.33, 4.37, 26.12], [6.54, 6.53, 26.73], [1.31, 8.26, 43.27], [3.93, 7.39, 42.15], [4.8, 1.29, 40.98], [3.05, 0.42, 39.69], [5.67, 8.26, 38.47], [3.05, 0.42, 37.36], [1.31, 8.27, 36.07], [3.92, 7.39, 34.92], [4.79, 1.29, 33.72], [3.05, 0.42, 32.43], [5.67, 8.26, 31.32], [3.06, 0.41, 30.16], [6.54, 6.52, 43.27], [0.44, 5.65, 42.15], [1.31, 8.27, 40.98], [8.28, 7.39, 39.69], [2.18, 6.52, 38.47], [8.28, 7.39, 37.36], [6.54, 6.52, 36.07], [0.44, 5.65, 34.92], [1.31, 8.27, 33.72], [8.28, 7.4, 32.44], [2.18, 6.52, 31.33], [8.29, 7.4, 30.16], [3.05, 4.77, 43.27], [5.67, 3.9, 42.15], [6.54, 6.52, 40.98], [4.8, 5.65, 39.69], [7.41, 4.78, 38.47], [4.8, 5.65, 37.36], [3.05, 4.78, 36.07], [5.67, 3.91, 34.93], [6.54, 6.52, 33.72], [4.8, 5.65, 32.44], [7.41, 4.78, 31.32], [4.79, 5.64, 30.16], [8.28, 3.03, 43.27], [2.18, 2.16, 42.15], [3.05, 4.78, 40.98], [1.31, 3.91, 39.69], [3.93, 3.04, 38.47], [1.31, 3.91, 37.36], [8.28, 3.04, 36.07], [2.18, 2.17, 34.92], [3.06, 4.78, 33.72], [1.32, 3.91, 32.43], [3.92, 3.03, 31.31], [1.3, 3.92, 30.16], [4.8, 1.29, 43.27], [7.41, 0.42, 42.15], [8.28, 3.04, 40.98], [6.54, 2.16, 39.69], [0.44, 1.29, 38.47], [6.54, 2.16, 37.36], [4.8, 1.3, 36.07], [7.41, 0.42, 34.93], [8.29, 3.04, 33.72], [6.54, 2.17, 32.47], [0.44, 1.3, 31.31], [6.54, 2.17, 30.21]], "largest_force_eV_per_A": 0.01}, "run_times": ["structure search with the learned potential PET-MAD and D3 (120 atoms): 151 s on 16 vCPUs (Intel Xeon).", "r²SCAN+rVV10 potentials and edges of a bulk crystal in our DFT code (5 atoms): 7 s on 16 vCPUs (AMD EPYC).", "HSE06 band edges of a bulk crystal in our DFT code (5 atoms): 11 s on 16 vCPUs (AMD EPYC).", "r²SCAN+rVV10 relaxation of a slab in our DFT code, 3 runs (60 to 120 atoms): 38 to 282 s each on 16 vCPUs (AMD EPYC, Intel Xeon).", "r²SCAN+rVV10 single point of a slab in our DFT code, 3 runs (60 to 120 atoms): 28 to 325 s each on 16 vCPUs (AMD EPYC, Intel Xeon)."]}